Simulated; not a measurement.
{"formula": "Ti10AuSn6", "space_group": "P-31m", "property": "orbital make-up of the electronic states", "method": {"name": "r²SCAN, with Löwdin's projections of the states", "program": "our DFT code", "known_error": "In our tests on 61 crystals, our DFT code and VASP agreed within 0.05 eV on a centre and 1 point on a share nine times in ten, but another choice of orbitals often changes a share by 10 to 60% of itself, and typically moves a centre by 0.1 eV, or by 0.3 for an early metal's d and 0.7 for a metal's p."}, "notes": ["Our DFT code projects the states on free atoms' orbitals, made orthogonal by Löwdin's method, and our own script averages over energy, so counts and shares are approximate.", "A shell's centre is the mean energy of the middle 80% of its filled states, over all its element's atoms, and its marks are the means around their 10% and 90% points. Its count includes its share of the bonds, so a formally empty shell has one too.", "Energies are from the Fermi level, and states are counted down to −12 eV, or −17 for Ti 3d, Sn 5s and Sn 5p. A shell may have gaps between its marks, so its centre is a mean and needn't be a level. Weight in a distant band can pull a mark far out, and the centre too.", "Densities of states are of both spins, and are converged to about 5%, except beside narrow peaks and in dips. Those at the Fermi level are averaged over about 0.1 eV, so beside a steep edge they take in its tail.", "The rest of the states lies in shells that aren't named, such as most elements' outer s, or in no orbital, as between the atoms. Most metals' empty p shells aren't projected on, so their neighbours' counts and shares take in part of that weight.", "These states are calculated without spin–orbit coupling, which would split Au 5d and Sn 5p.", "The remaining notes are on the crystal's structure and ground state.", "r²SCAN can give a metal moments that are too large, or that the real one lacks, and can choose the wrong order."], "values": {"filled_shells": {"Ti 3d": {"electrons_per_atom": 3.0, "centre_eV": -1.41, "lower_mark_eV": -4.4, "upper_mark_eV": -0.3}, "Au 5d": {"electrons_per_atom": 9.5, "centre_eV": -5.4, "lower_mark_eV": -5.7, "upper_mark_eV": -4.0}, "Sn 5s": {"electrons_per_atom": 1.4, "centre_eV": -7.99, "lower_mark_eV": -9.4, "upper_mark_eV": -4.7}, "Sn 5p": {"electrons_per_atom": 3.2, "centre_eV": -2.89, "lower_mark_eV": -5.5, "upper_mark_eV": -1.2}}, "states_at_the_fermi_level_per_eV_per_atom": 0.55, "mean_states_per_eV_per_atom_in_ranges_from_the_fermi_level": {"−1.5 to 0 eV": 0.9, "−0.3 to 0 eV": 0.8, "0 to 0.3 eV": 0.59, "0 to 1.5 eV": 1.06}, "shares_at_the_fermi_level_percent": {"Ti 3d": 89, "Sn 5p": 4, "Au 5d": 1, "the rest": 6}, "states_at_the_fermi_level_per_eV_per_atom_of_its_element": {"Ti 3d": 0.83, "Au 5d": 0.089, "Sn 5s": 0.005, "Sn 5p": 0.064}}, "structure": {"cell": {"a": 8.156, "c": 5.602}, "sites": [["Ti", "2c", "1/3", "2/3", 0], ["Ti", "2d", "1/3", "2/3", 0.5], ["Ti", "6k", 0.2666, 0, 0.2749], ["Au", "1a", 0, 0, 0], ["Sn", "6k", 0.3851, 0, 0.7593]], "relaxed_in": "r²SCAN", "starting_structure": "a guess, made by putting other elements into another crystal's structure, and relaxing or resizing it with learned potentials"}, "ground_state": {"method": "r²SCAN", "program": "our DFT code", "energy_above_hull_meV_per_atom": 8, "magnetic_order": "ferromagnetic"}, "notes_on_the_results": {"notes": ["Within 1.5 eV of the Fermi level the density of states, per eV and atom and averaged over about 0.1 eV, is highest (1.75) at +1.40 eV. Within 1.5 eV of the Fermi level it is lowest (0.54) at +0.05 eV."]}, "run_times": {"this_property": ["Our DFT code, r²SCAN single point with density of states (17 atoms, 175 k-points, 1,200-point k-mesh for the density of states, spin-polarised): 85 s on 16 vCPUs (AMD EPYC)."]}}